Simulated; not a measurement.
{"material": "I-42m Zr₃GeO₈(001) on R-3m GeSb₂Te₄(0001)", "family": "junctions of semiconductors and insulators", "design": {"substrate": "GeSb2Te4", "film": "Zr3GeO8", "fit": 1}, "method": "One abrupt interface between two stoichiometric slabs in vacuum, at 0 K, with the film strained to the substrate. The bulk runs that line the slabs up are on that build too, but HSE06's edges are from an earlier one, and keep the places that they have there against the middle of r²SCAN+rVV10's gap. Indices are on the axes of each space group's standard setting. Each crystal was relaxed beforehand in r²SCAN+rVV10 in VASP. The learned potential PET-MAD ranked its faces and endings, and with D3 chose the arrangement, and but for magnetic metals and some other magnets set the film's thinning and inner displacements and each slab's far face, which DFT at first holds as they are. On earlier builds of our DFT code (PAW, 480 eV, dipole correction), r²SCAN+rVV10 first relaxed up to 6 Å on each side of the interface, and the same atoms of each slab alone, for up to three pairs of endings. The reported pair is the one that then had the highest work of separation less the cost of its two cuts, which is the potential's less what the bare slabs gain in DFT. Our DFT code's own optimiser moved every atom of the film, in the joined cell and alone, and the substrate's outer layers in the joined cell. The bare substrate stayed as it was. Band edges are those of the unstrained bulk crystals in HSE06, plus any spin–orbit shift, lined up by the atoms' potentials in each slab's middle, and followed to the interface along any field there. The spin–orbit shifts of GeSb₂Te₄ are HSE06's own, on that build. They're how far the whole zone's edges move, against the mean potential, when the coupling is turned on. The spin–orbit shifts of Zr₃GeO₈ are from r²SCAN in VASP.", "check_against_measurements": {"summary": "The valence offsets were compared with published measurements on 103 pairs, whatever face was measured, and the conduction offsets on 40, many of them derived from measured gaps. They were 0.91 and 0.93 eV off (root mean square). Half of the valence offsets were within 0.38 eV, but 19 missed by over 1 eV, and the worst by 3.9 eV. Sorted afterwards, those with a face that is said to be made neutral by a partly filled plane, or with a warning of a field, did no better than predicting no change, and those with a gap of over 6 eV were about 1.2 eV off. The work and the dipole are unchecked. About a fifth of the library was added after this comparison: most of its magnets, ordered alloys and semimetals, every crystal of over 24 atoms, and those with Pr, Nd or a noble gas.", "properties": {"valence offset": {"bar": "missed, with a mean error in a change of 0.92 eV, against a bar of 0.35 and 1.76 for predicting no change", "least_change_taken_as_resolved": "0.95 eV"}, "conduction offset": {"bar": "missed, with a mean error in a change of 0.70 eV, against a bar of 0.35 and 1.42 for predicting no change", "least_change_taken_as_resolved": "0.95 eV"}}}, "known_limit": "Our DFT code often warns that a k-mesh, which is shifted off Γ, lacks the crystal's symmetry. For 107 bulk crystals with that warning, the HSE06 gaps were within 0.1 eV of VASP's. Its effect on the slabs is untested.", "warnings": ["GeSb₂Te₄ is a small ordered cell, which stands for a crystal whose mixed atoms are usually disordered. Its gap and band edges may differ from a random one's by a few tenths of an eV.", "Nothing tests how far the two crystals would react in time, or whether this interface could be grown. Other faces, endings or oxygen contents can give very different values."], "caution": "Some of these results are doubtful; see the notes after them.", "substrate": {"formula": "GeSb2Te4", "space_group": "R-3m", "lattice_lengths_A": [4.26, 4.26, 41.25], "face": "(0001)", "cells_in_the_ending": 1, "outer_planes_before_relaxing": "Te, Sb at 1.7 Å", "on_the_relaxed_bare_face": "each element's outermost atom lies at a depth of 0.0 Å for Te, 1.7 Å for Sb and 5.4 Å for Ge", "hse06_gap_eV": 0.12, "r2scan_rvv10_gap_without_spin_orbit_coupling_eV": 0.31, "spin_orbit_coupling_included": true, "bare_ionisation_energy_eV": 4.57, "bare_electron_affinity_eV": 4.44}, "film": {"formula": "Zr3GeO8", "space_group": "I-42m", "lattice_lengths_A": [5.009, 5.009, 10.454], "face": "(001)", "cells_in_the_ending": 1, "outer_planes_before_relaxing": "O₂, ZrGe at 0.9 Å, O₂ at 1.9 Å, O₂ at 2.6 Å", "on_the_relaxed_bare_face": "each element's outermost atom lies at a depth of 0.0 Å for O, 0.7 Å for Ge and 0.9 Å for Zr", "note": "The lattice lengths are the unstrained crystal's, and the bare levels the strained film's.", "hse06_gap_eV": 5.72, "r2scan_rvv10_gap_without_spin_orbit_coupling_eV": 4.57, "spin_orbit_coupling_included": true, "bare_ionisation_energy_eV": 8.65, "bare_electron_affinity_eV": 2.94}, "fit": "3 cells of Zr₃GeO₈(001) on 5 of GeSb₂Te₄(0001), with [1-10] along [10-10], in 78.6 Å² and 214 atoms; the film is strained by +4.2% and +0.2% in the plane, and started at −1.1% along its normal", "values": {"valence_offset_eV": -3.83, "conduction_offset_eV": 1.76, "work_of_separation_J_per_m2": 0.34, "shortest_distance_across_A": 3.23, "interface_dipole_eV": 0.25, "alignment": "straddling (type I), with the lower conduction edge in GeSb₂Te₄ and the higher valence edge in GeSb₂Te₄"}, "standard_errors": {}, "definitions": {"valence_offset_eV": "The film's valence edge less the substrate's.", "conduction_offset_eV": "The film's conduction edge less the substrate's.", "work_of_separation_J_per_m2": "The energy to part the interface into two relaxed slabs, with the film still strained.", "shortest_distance_across_A": "The shortest distance between an atom of the substrate and one of the film.", "interface_dipole_eV": "How far joining raises the film's levels against the substrate's, from where a common vacuum level puts them."}, "search": ["the learned potential PET-MAD, with D3's dispersion, relaxed 32 placings of 2 pairs of endings, and has a work of separation of 0.34 J/m² for this one", "GeSb₂Te₄ ends, before relaxing and in one cell of its face, in Te, Sb at 1.7 Å", "Zr₃GeO₈ ends, before relaxing and in one cell of its face, in O₂, ZrGe at 0.9 Å, O₂ at 1.9 Å, O₂ at 2.6 Å"], "other_endings": ["ranked 0.33 J/m² behind, while the films were nearly rigid, was the pair with Zr₃GeO₈ ending in O₂, Zr₂ at 1.0 Å, O₂ at 1.9 Å, O₂ at 2.6 Å", "only the first pair of endings had its film freed, so the others' values aren't given"], "bonding": "shortest distance across 3.23 Å (O–Te, the film's atom first); contacts within 1.17 times their covalent radii and 0.7 Å of both atoms' shortest: none", "structure": {"cell_A": [[0.0, 7.378, 0.0], [-10.65, -3.689, 0.0], [0.0, 0.0, 60.48]], "symbols": "Te Sb Te Ge Te Sb Te Te Sb Te Ge Te Sb Te Te Sb Te Ge Te Sb Te Te Sb Te Ge Te Sb Te Te Sb Te Ge Te Sb Te Te Sb Te Ge Te Sb Te Te Sb Te Ge Te Sb Te Te Sb Te Ge Te Sb Te Te Sb Te Ge Te Sb Te Te Sb Te Ge Te Sb Te O O Zr Zr O O O O Zr Ge O O O O Zr Zr O O O O Zr Ge O O O O Zr Zr O O O O Zr Ge O O O O Zr Zr O O O O Zr Ge O O O O Zr Zr O O O O Zr Ge O O O O Zr Zr O O O O Zr Ge O O O O Zr Zr O O O O Zr Ge O O O O Zr Zr O O O O Zr Ge O O O O Zr Zr O O O O Zr Ge O O O O Zr Zr O O O O Zr Ge O O O O Zr Zr O O O O Zr Ge O O O O Zr Zr O O O O Zr Ge O O", "substrate_atoms": 70, "positions_from_the_learned_potential_A": [[-8.52, 2.46, 6.76], [-6.38, 1.23, 8.46], [-8.52, 0.0, 10.47], [-8.52, 2.46, 12.12], [-6.39, 1.23, 13.81], [-6.39, 3.69, 15.82], [-8.52, 2.46, 17.52], [-6.39, 1.23, 20.48], [-8.52, 0.0, 22.18], [-8.52, 2.46, 24.19], [-6.39, 1.23, 25.87], [-6.39, 3.73, 27.51], [-8.53, 2.46, 29.58], [-6.4, 1.29, 31.26], [-4.26, 2.46, 6.76], [-2.12, 1.23, 8.46], [-4.26, 0.0, 10.47], [-4.26, 2.46, 12.12], [-2.13, 1.23, 13.81], [-2.13, 3.69, 15.82], [-4.26, 2.46, 17.52], [-2.13, 1.23, 20.48], [-4.26, 0.0, 22.18], [-4.26, 2.46, 24.19], [-2.13, 1.23, 25.87], [-2.14, 3.69, 27.48], [-4.25, 2.46, 29.58], [-2.2, 1.2, 31.24], [-6.39, -1.23, 6.76], [-4.25, 4.92, 8.46], [-6.39, 3.69, 10.47], [-6.39, -1.23, 12.12], [-4.26, 4.92, 13.81], [-4.26, -0.0, 15.82], [-6.39, -1.23, 17.52], [-4.26, 4.92, 20.48], [-6.39, 3.69, 22.18], [-6.39, -1.23, 24.19], [-4.26, 4.92, 25.87], [-4.24, -0.02, 27.52], [-6.4, -1.23, 29.51], [-4.24, 4.92, 31.2], [-10.65, -1.23, 6.76], [-8.51, -2.46, 8.46], [-10.65, -3.69, 10.47], [-10.65, -1.23, 12.12], [-8.52, -2.46, 13.81], [-8.52, -0.0, 15.82], [-10.65, -1.23, 17.52], [-8.52, -2.46, 20.48], [-10.65, -3.69, 22.18], [-10.65, -1.23, 24.19], [-8.52, -2.46, 25.87], [-8.54, -0.03, 27.52], [-10.63, -1.22, 29.52], [-8.55, -2.46, 31.19], [-2.13, 6.15, 6.76], [-10.64, 1.23, 8.46], [-2.13, 3.69, 10.47], [-2.13, 6.15, 12.12], [-0.0, 4.92, 13.81], [-0.0, 7.38, 15.82], [-2.13, 6.15, 17.52], [-0.0, 4.92, 20.48], [-2.13, 3.69, 22.18], [-2.13, 6.15, 24.19], [-0.0, 4.92, 25.87], [-10.65, -3.69, 27.48], [-2.16, 6.16, 29.53], [-10.61, 1.2, 31.24], [-9.95, 1.44, 53.72], [-9.95, -2.01, 53.72], [-8.18, 1.56, 52.76], [-1.08, 5.25, 52.76], [-0.72, 7.09, 51.93], [-8.54, 3.4, 51.93], [-9.95, 1.29, 51.09], [-9.95, -1.86, 51.09], [-9.95, 3.4, 50.22], [-9.95, -0.29, 50.23], [-7.92, 3.39, 49.3], [-1.33, -0.28, 49.3], [-9.94, -2.55, 48.57], [-9.95, 1.97, 48.57], [-1.07, 5.25, 47.6], [-8.17, 1.56, 47.61], [-7.78, 3.39, 46.69], [-1.47, -0.28, 46.69], [-9.94, -2.41, 45.97], [-9.96, 1.83, 45.97], [-9.95, -0.29, 45.03], [-9.95, 3.4, 45.08], [-0.8, 7.08, 44.12], [-8.45, 3.41, 44.12], [-9.94, 1.14, 43.4], [-9.95, -1.72, 43.4], [-8.17, 1.56, 42.43], [-1.07, 5.25, 42.44], [-0.69, 7.08, 41.53], [-8.57, 3.41, 41.53], [-9.94, 1.28, 40.81], [-9.96, -1.85, 40.8], [-9.95, 3.4, 39.86], [-9.95, -0.29, 39.91], [-7.91, 3.48, 38.97], [-1.35, -0.24, 38.96], [-9.96, -2.6, 38.17], [-9.94, 1.93, 38.15], [-1.03, 4.98, 37.27], [-8.22, 1.26, 37.25], [-7.82, 3.14, 36.41], [-1.52, 6.82, 36.4], [-10.03, -2.64, 35.42], [-10.02, 1.53, 35.46], [-10.01, -0.56, 34.79], [-10.01, 3.12, 34.56], [-1.0, 6.8, 33.82], [-8.38, 3.1, 33.83], [-6.4, 5.13, 53.72], [-6.4, 1.67, 53.72], [-4.63, 5.25, 52.76], [-8.18, -2.13, 52.76], [-7.82, -0.29, 51.93], [-4.99, -0.29, 51.93], [-6.4, 4.97, 51.09], [-6.4, 1.83, 51.09], [-6.4, -0.29, 50.22], [-6.4, 3.4, 50.23], [-4.37, -0.3, 49.3], [-8.43, -0.28, 49.3], [-6.39, 1.14, 48.57], [-6.4, -1.72, 48.57], [-8.17, -2.13, 47.6], [-4.62, 5.25, 47.61], [-4.24, -0.3, 46.69], [-8.57, -0.28, 46.69], [-6.39, 1.28, 45.97], [-6.41, -1.85, 45.97], [-6.4, 3.4, 45.03], [-6.4, -0.29, 45.08], [-7.9, -0.3, 44.12], [-4.9, -0.28, 44.12], [-6.39, 4.83, 43.4], [-6.4, 1.97, 43.4], [-4.62, 5.25, 42.43], [-8.17, -2.13, 42.44], [-7.78, -0.3, 41.53], [-5.02, -0.28, 41.53], [-6.39, 4.97, 40.81], [-6.41, 1.83, 40.8], [-6.4, -0.29, 39.86], [-6.4, 3.4, 39.91], [-4.36, -0.21, 38.97], [-8.45, -0.24, 38.96], [-6.41, 1.09, 38.18], [-6.4, -1.76, 38.14], [-8.13, -2.4, 37.26], [-4.67, 4.95, 37.24], [-4.27, -0.54, 36.41], [-8.63, -0.55, 36.4], [-6.49, 1.03, 35.44], [-6.47, -2.17, 35.44], [-6.46, 3.08, 34.79], [-6.47, -0.57, 34.56], [-8.1, -0.57, 33.82], [-4.83, -0.56, 33.83], [-2.85, 1.44, 53.72], [-2.85, 5.36, 53.72], [-1.08, 1.56, 52.76], [-4.63, 1.56, 52.76], [-4.27, 3.4, 51.93], [-1.44, 3.4, 51.93], [-2.85, 1.29, 51.09], [-2.85, 5.52, 51.09], [-2.85, 3.4, 50.22], [-2.85, -0.29, 50.23], [-0.82, 3.39, 49.3], [-4.88, 3.41, 49.3], [-2.84, 4.83, 48.57], [-2.86, 1.97, 48.57], [-4.62, 1.56, 47.6], [-1.07, 1.56, 47.61], [-0.69, 3.39, 46.69], [-5.02, 3.41, 46.69], [-2.84, 4.97, 45.97], [-2.86, 1.83, 45.97], [-2.85, -0.29, 45.03], [-2.85, 3.4, 45.08], [-4.35, 3.39, 44.12], [-1.35, 3.41, 44.12], [-2.84, 1.14, 43.4], [-2.86, 5.66, 43.4], [-1.07, 1.56, 42.43], [-4.62, 1.56, 42.44], [-4.24, 3.39, 41.53], [-1.47, 3.41, 41.53], [-2.84, 1.28, 40.81], [-2.86, 5.52, 40.8], [-2.85, 3.4, 39.86], [-2.85, -0.29, 39.91], [-0.81, 3.48, 38.97], [-4.9, 3.45, 38.96], [-2.86, 4.78, 38.17], [-2.84, 1.93, 38.14], [-4.58, 1.29, 37.27], [-1.12, 1.27, 37.24], [-0.73, 3.15, 36.4], [-5.07, 3.13, 36.4], [-2.95, 4.73, 35.42], [-2.91, 1.53, 35.46], [-2.91, -0.57, 34.78], [-2.92, 3.13, 34.57], [-4.56, 3.08, 33.82], [-1.29, 3.13, 33.83]], "relaxed_positions_A": [[-8.52, 2.46, 6.76], [-6.38, 1.23, 8.46], [-8.52, 0.0, 10.47], [-8.52, 2.46, 12.12], [-6.39, 1.23, 13.81], [-6.39, 3.69, 15.82], [-8.52, 2.46, 17.52], [-6.39, 1.23, 20.48], [-8.52, -0.0, 22.18], [-8.52, 2.46, 24.19], [-6.39, 1.23, 25.87], [-6.39, 3.73, 27.56], [-8.54, 2.49, 29.62], [-6.39, 1.31, 31.29], [-4.26, 2.46, 6.76], [-2.12, 1.23, 8.46], [-4.26, 0.0, 10.47], [-4.26, 2.46, 12.12], [-2.13, 1.23, 13.81], [-2.13, 3.69, 15.82], [-4.26, 2.46, 17.52], [-2.13, 1.23, 20.48], [-4.26, -0.0, 22.18], [-4.26, 2.46, 24.19], [-2.13, 1.23, 25.87], [-2.14, 3.7, 27.53], [-4.25, 2.48, 29.62], [-2.18, 1.22, 31.28], [-6.39, -1.23, 6.76], [-4.25, 4.92, 8.46], [-6.39, 3.69, 10.47], [-6.39, -1.23, 12.12], [-4.26, 4.92, 13.81], [-4.26, -0.0, 15.82], [-6.39, -1.23, 17.52], [-4.26, 4.92, 20.48], [-6.39, 3.69, 22.18], [-6.39, -1.23, 24.19], [-4.26, 4.92, 25.87], [-4.26, -0.01, 27.57], [-6.39, -1.21, 29.52], [-4.24, 4.95, 31.23], [-10.65, -1.23, 6.76], [-8.51, -2.46, 8.46], [-10.65, -3.69, 10.47], [-10.65, -1.23, 12.12], [-8.52, -2.46, 13.81], [-8.52, -0.0, 15.82], [-10.65, -1.23, 17.52], [-8.52, -2.46, 20.48], [-10.65, -3.69, 22.18], [-10.65, -1.23, 24.19], [-8.52, -2.46, 25.87], [-8.53, -0.0, 27.57], [-10.62, -1.2, 29.54], [-8.57, -2.43, 31.24], [-2.13, 6.15, 6.76], [-10.64, 1.23, 8.46], [-2.13, 3.69, 10.47], [-2.13, 6.15, 12.12], [0.0, 4.92, 13.81], [0.0, 7.38, 15.82], [-2.13, 6.15, 17.52], [0.0, 4.92, 20.48], [-2.13, 3.69, 22.18], [-2.13, 6.15, 24.19], [0.0, 4.92, 25.87], [-10.65, -3.68, 27.53], [-2.16, 6.18, 29.54], [-10.6, 1.22, 31.27], [-9.92, 1.47, 53.69], [-9.92, -1.96, 53.69], [-8.14, 1.6, 52.74], [-1.04, 5.29, 52.74], [-0.68, 7.13, 51.92], [-8.5, 3.44, 51.92], [-9.92, 1.34, 51.08], [-9.92, -1.82, 51.06], [-9.92, 3.42, 50.19], [-9.92, -0.24, 50.24], [-7.88, 3.48, 49.3], [-1.3, -0.21, 49.3], [-9.92, -2.56, 48.54], [-9.92, 1.97, 48.51], [-1.01, 5.03, 47.59], [-8.17, 1.34, 47.59], [-7.75, 3.2, 46.69], [-1.43, -0.49, 46.69], [-9.92, -2.63, 45.94], [-9.92, 1.61, 45.95], [-9.92, -0.48, 45.01], [-9.92, 3.18, 45.09], [-0.76, 6.82, 44.13], [-8.42, 3.14, 44.13], [-9.92, 0.96, 43.35], [-9.92, -1.89, 43.38], [-8.17, 1.6, 42.42], [-1.01, 5.29, 42.42], [-0.66, 7.12, 41.53], [-8.53, 3.43, 41.52], [-9.92, 1.34, 40.79], [-9.91, -1.82, 40.77], [-9.91, 3.43, 39.85], [-9.92, -0.24, 39.93], [-7.87, 3.5, 38.99], [-1.31, -0.17, 38.99], [-9.91, -2.59, 38.16], [-9.92, 1.96, 38.15], [-0.99, 4.98, 37.24], [-8.18, 1.29, 37.25], [-7.69, 3.14, 36.43], [-1.43, 6.85, 36.42], [-9.85, -2.65, 35.44], [-9.89, 1.54, 35.48], [-9.88, -0.56, 34.77], [-9.87, 3.13, 34.56], [-0.86, 6.82, 33.86], [-8.23, 3.08, 33.86], [-6.37, 5.15, 53.69], [-6.37, 1.73, 53.69], [-4.59, 5.29, 52.74], [-8.14, -2.09, 52.74], [-7.78, -0.25, 51.92], [-4.95, -0.25, 51.92], [-6.37, 5.03, 51.08], [-6.37, 1.86, 51.06], [-6.37, -0.27, 50.19], [-6.37, 3.45, 50.24], [-4.33, -0.21, 49.3], [-8.4, -0.21, 49.3], [-6.37, 1.13, 48.54], [-6.37, -1.72, 48.51], [-8.11, -2.35, 47.59], [-4.62, 5.03, 47.59], [-4.2, -0.49, 46.69], [-8.53, -0.49, 46.69], [-6.37, 1.06, 45.94], [-6.37, -2.08, 45.95], [-6.37, 3.21, 45.01], [-6.37, -0.5, 45.09], [-7.86, -0.56, 44.13], [-4.87, -0.56, 44.13], [-6.37, 4.65, 43.35], [-6.37, 1.8, 43.38], [-4.62, 5.29, 42.42], [-8.11, -2.09, 42.42], [-7.75, -0.26, 41.53], [-4.98, -0.26, 41.53], [-6.37, 5.03, 40.78], [-6.36, 1.87, 40.77], [-6.37, -0.27, 39.85], [-6.37, 3.45, 39.93], [-4.32, -0.19, 38.99], [-8.41, -0.17, 39.0], [-6.36, 1.11, 38.18], [-6.37, -1.73, 38.13], [-8.1, -2.41, 37.23], [-4.63, 4.98, 37.24], [-4.14, -0.54, 36.43], [-8.53, -0.54, 36.43], [-6.32, 1.03, 35.48], [-6.33, -2.16, 35.46], [-6.33, 3.08, 34.77], [-6.32, -0.56, 34.57], [-7.96, -0.54, 33.86], [-4.69, -0.55, 33.86], [-2.82, 1.47, 53.69], [-2.82, 5.42, 53.69], [-1.04, 1.6, 52.74], [-4.59, 1.6, 52.75], [-4.23, 3.44, 51.92], [-1.4, 3.44, 51.92], [-2.82, 1.34, 51.08], [-2.82, 5.55, 51.06], [-2.82, 3.42, 50.19], [-2.82, -0.24, 50.24], [-0.78, 3.48, 49.3], [-4.85, 3.48, 49.3], [-2.82, 4.82, 48.54], [-2.82, 1.97, 48.51], [-4.56, 1.34, 47.59], [-1.07, 1.34, 47.59], [-0.65, 3.2, 46.69], [-4.98, 3.2, 46.69], [-2.82, 4.75, 45.94], [-2.82, 1.61, 45.95], [-2.82, -0.48, 45.01], [-2.82, 3.18, 45.09], [-4.31, 3.13, 44.13], [-1.32, 3.13, 44.13], [-2.82, 0.96, 43.35], [-2.82, 5.49, 43.38], [-1.08, 1.6, 42.42], [-4.56, 1.6, 42.42], [-4.2, 3.43, 41.53], [-1.43, 3.43, 41.52], [-2.82, 1.34, 40.79], [-2.81, 5.56, 40.77], [-2.82, 3.43, 39.85], [-2.81, -0.24, 39.93], [-0.77, 3.5, 38.99], [-4.86, 3.52, 38.99], [-2.81, 4.79, 38.16], [-2.82, 1.96, 38.15], [-4.55, 1.28, 37.24], [-1.08, 1.3, 37.25], [-0.6, 3.15, 36.42], [-4.98, 3.15, 36.43], [-2.77, 4.73, 35.44], [-2.77, 1.54, 35.49], [-2.78, -0.56, 34.77], [-2.78, 3.13, 34.57], [-4.42, 3.09, 33.87], [-1.14, 3.12, 33.86]], "largest_force_eV_per_A": 0.026}, "notes_on_the_results": {"warnings": ["Spin–orbit coupling may close or invert GeSb₂Te₄'s gap, so its edges may be out by a few tenths of an eV.", "The slab of Zr₃GeO₈ carries a field, by which its levels are put 0.21 eV lower at the interface than in its middle. The values are less sure for that.", "In the joined cell, through much of the slab of Zr₃GeO₈, some distances between neighbours have changed by about 0.3 Å beyond any strain, so it may no longer have the structure that is named.", "The film is thin, and has vacuum above it, so one under an electrode could keep more polarisation. Where the cell is wide enough, it may have lost its field by splitting into columns that are polarised in opposite directions, in a pattern that depends on the cell and can differ between the joined cell and the film alone. The comparison with measurements had nearly rigid films, and doesn't test a freed one.", "The pairs of endings were ranked with nearly rigid films, and another could come first if its film were freed too. The standard errors don't allow for that, or for a tie.", "The comparison with measurements had no search of the whole zone, and took every spin–orbit shift from r²SCAN, so it doesn't test how the edges of GeSb₂Te₄ are found here."]}, "run_times": ["structure search with the learned potential PET-MAD and D3 (214 atoms): 659 s on 16 vCPUs (AMD EPYC).", "r²SCAN+rVV10 potentials and edges of a bulk crystal in our DFT code, 2 runs (7 to 12 atoms): 9 to 18 s each on 16 vCPUs (Intel Xeon).", "HSE06 band edges of a bulk crystal in our DFT code, 2 runs (7 to 12 atoms): 13 to 31 s each on 16 vCPUs (AMD EPYC).", "r²SCAN+rVV10 relaxation of a slab in our DFT code, 5 runs (70 to 214 atoms): 39 to 1,283 s each on 16 vCPUs (AMD EPYC).", "r²SCAN+rVV10 single point of a slab in our DFT code, 5 runs (70 to 214 atoms): 30 to 577 s each on 16 vCPUs (AMD EPYC).", "r²SCAN+rVV10 single point of a slab in our DFT code, 4 runs (144 to 214 atoms): 68 to 697 s each on 16 vCPUs (AMD EPYC, Intel Xeon).", "r²SCAN+rVV10 single point of a slab in our DFT code (70 atoms): 581 s on 8 vCPUs (Intel Xeon).", "potentials and band edges of a bulk crystal in our DFT code, in r²SCAN+rVV10, 2 runs (7 to 12 atoms): 9 to 13 s each on 16 vCPUs (Intel Xeon).", "r²SCAN+rVV10 relaxation of a slab in our DFT code, by its own optimiser, 2 runs (144 to 214 atoms): 137 to 1,472 s each on 32 vCPUs (Intel Xeon).", "HSE06 band edges of GeSb₂Te₄, at listed points and over the zone, in our DFT code (7 atoms): 35 s on 16 vCPUs (Intel Xeon).", "HSE06 band edges of GeSb₂Te₄ over the zone, without and with spin–orbit coupling, each started from r²SCAN, in our DFT code (7 atoms): 131 s on 16 vCPUs (Intel Xeon).", "HSE06 band edges of Zr₃GeO₈, at listed points and over the zone, in our DFT code (12 atoms): 20 s on 16 vCPUs (AMD EPYC)."]}